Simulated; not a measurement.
{"material": "R-3c RhF₃(10-14) on F-43m CdS(110)", "family": "junctions of semiconductors and insulators", "design": {"substrate": "CdS F-43m", "film": "RhF3", "fit": 1}, "method": "One abrupt interface between two stoichiometric slabs in vacuum, at 0 K, with the film strained to the substrate. Indices are on the axes of each space group's standard setting. Each crystal was relaxed beforehand in r²SCAN+rVV10 in VASP. The learned potential PET-MAD ranked its faces and endings, and with D3 chose the arrangement, and but for magnetic metals and some other magnets set the film's thinning and inner displacements and each slab's far face, which DFT holds as they are. r²SCAN+rVV10 in our DFT code (PAW, 480 eV, dipole correction) relaxed up to 6 Å on each side of the interface, and the same atoms of each slab alone, for up to three pairs of endings. The values are those of the pair with the highest work of separation less the cost of its two cuts, which is the potential's less what the bare slabs gain in DFT. Band edges are those of the unstrained bulk crystals in HSE06, plus any spin–orbit shift from r²SCAN in VASP, lined up by the atoms' potentials in each slab's middle, and followed to the interface along any field there.", "check_against_measurements": {"summary": "The valence offsets were compared with published measurements on 103 pairs, whatever face was measured, and the conduction offsets on 40, many of them derived from measured gaps. They were 0.91 and 0.93 eV off (root mean square). Half of the valence offsets were within 0.38 eV, but 19 missed by over 1 eV, and the worst by 3.9 eV. Sorted afterwards, those with a face that is said to be made neutral by a partly filled plane, or with a warning of a field, did no better than predicting no change, and those with a gap of over 6 eV were about 1.2 eV off. The work and the dipole are unchecked. About a fifth of the library was added after this comparison: most of its magnets, ordered alloys and semimetals, every crystal of over 24 atoms, and those with Pr, Nd or a noble gas.", "properties": {"valence offset": {"bar": "missed, with a mean error in a change of 0.92 eV, against a bar of 0.35 and 1.76 for predicting no change", "least_change_taken_as_resolved": "0.95 eV"}, "conduction offset": {"bar": "missed, with a mean error in a change of 0.70 eV, against a bar of 0.35 and 1.42 for predicting no change", "least_change_taken_as_resolved": "0.95 eV"}}}, "known_limit": "Our DFT code often warns that a k-mesh, which is shifted off Γ, lacks the crystal's symmetry. For 107 bulk crystals with that warning, the HSE06 gaps were within 0.1 eV of VASP's. Its effect on the slabs is untested.", "warnings": ["Nothing tests how far the two crystals would react in time, or whether this interface could be grown. Other faces, endings or oxygen contents can give very different values."], "caution": "Some of these results are doubtful; see the notes after them.", "substrate": {"formula": "CdS", "space_group": "F-43m", "lattice_lengths_A": [5.862, 5.862, 5.862], "face": "(110)", "cells_in_the_ending": 1, "outer_planes_before_relaxing": "CdS, CdS at 2.1 Å", "on_the_relaxed_bare_face": "each element's outermost atom lies at a depth of 0.0 Å for S and 0.7 Å for Cd", "hse06_gap_eV": 2.11, "r2scan_rvv10_gap_without_spin_orbit_coupling_eV": 1.5, "spin_orbit_coupling_included": true, "bare_ionisation_energy_eV": 6.7, "bare_electron_affinity_eV": 4.59}, "film": {"formula": "RhF3", "space_group": "R-3c", "lattice_lengths_A": [4.837, 4.837, 13.542], "face": "(10-14)", "cells_in_the_ending": 1, "outer_planes_before_relaxing": "F₂, Rh₂F₂ at 0.9 Å, F₂ at 1.7 Å, F₂ at 2.6 Å", "on_the_relaxed_bare_face": "each element's outermost atom lies at a depth of 0.0 Å for F and 1.0 Å for Rh", "note": "The lattice lengths are the unstrained crystal's, and the bare levels the strained film's.", "hse06_gap_eV": 3.2, "r2scan_rvv10_gap_without_spin_orbit_coupling_eV": 1.43, "spin_orbit_coupling_included": true, "bare_ionisation_energy_eV": 8.82, "bare_electron_affinity_eV": 5.62}, "fit": "2 cells of RhF₃(10-14) on 3 of CdS(110), with [20-2-1] along [1-1-2], in 72.9 Å² and 210 atoms; the film is strained by +5.0% and +0.0% in the plane and −2.6% along its normal", "values": {"valence_offset_eV": -0.93, "conduction_offset_eV": 0.16, "work_of_separation_J_per_m2": 1.54, "shortest_distance_across_A": 2.17, "interface_dipole_eV": 1.2, "alignment": "straddling (type I), with the lower conduction edge in CdS and the higher valence edge in CdS"}, "standard_errors": {"work_of_separation_J_per_m2": 0.04, "valence_offset_eV": 0.1, "conduction_offset_eV": 0.1, "interface_dipole_eV": 0.74, "shortest_distance_across_A": 0.04}, "definitions": {"valence_offset_eV": "The film's valence edge less the substrate's.", "conduction_offset_eV": "The film's conduction edge less the substrate's.", "work_of_separation_J_per_m2": "The energy to part the interface into two relaxed slabs, with the film still strained.", "shortest_distance_across_A": "The shortest distance between an atom of the substrate and one of the film.", "interface_dipole_eV": "How far joining raises the film's levels against the substrate's, from where a common vacuum level puts them.", "standard_errors": "Rough allowances for tied endings, a field in a slab, charge in r²SCAN's bands or a semimetal's gap on the k-mesh. They aren't statistical, and leave out the method's own error."}, "search": ["the learned potential PET-MAD, with D3's dispersion, relaxed 64 placings of 3 pairs of endings, and has a work of separation of 1.51 J/m² for this one", "CdS ends, before relaxing and in one cell of its face, in CdS, CdS at 2.1 Å", "RhF₃ ends, before relaxing and in one cell of its face, in F₂, Rh₂F₂ at 0.9 Å, F₂ at 1.7 Å, F₂ at 2.6 Å"], "other_endings": ["in the same DFT with RhF₃ ending in F₂, Rh₂F₂ at 1.8 Å, F₂ at 2.6 Å, which ranks 0.04 J/m² behind: valence offset −0.73 eV, conduction offset +0.36 eV, dipole +2.68 eV and work of separation 1.62 J/m², with a bare ionisation energy of 10.11 eV for RhF₃ and F–Cd nearest across (its joined cell's furthest atom, of F, moved 2.95 Å; less sure, for a field in a slab, states deep in a bare slab's gap and a rearranged joined cell)", "in the same DFT with RhF₃ ending in F, F at 0.9 Å, Rh₂F₂ at 1.8 Å, F₂ at 2.6 Å (the cut goes through a plane of F₂, and leaves it partly filled, with F), which ranks 0.12 J/m² behind: valence offset −0.92 eV, conduction offset +0.17 eV, dipole +1.83 eV and work of separation 1.52 J/m², with a bare ionisation energy of 9.45 eV for RhF₃ and F–Cd nearest across (its joined cell's furthest atom, of Cd, moved 2.74 Å; less sure, for states deep in a bare slab's gap and a rearranged joined cell)", "another pair of endings ties with the first, in this ranking or in the potential's alone, so its values could have come first"], "bonding": "shortest distance across 2.17 Å (F–Cd, the film's atom first); contacts within 1.17 times their covalent radii and 0.7 Å of both atoms' shortest: F–Cd 5.5 per nm² at 2.17–2.28 Å, Rh–S 4.1 per nm² at 2.27–2.31 Å", "structure": {"cell_A": [[4.145, 5.862, 0.0], [-8.29, 5.862, 0.0], [0.0, 0.0, 57.6]], "symbols": "Cd S Cd S Cd S Cd S Cd S Cd S Cd S Cd S Cd S Cd S Cd S Cd S Cd S Cd S Cd S Cd S Cd S Cd S Cd S Cd S Cd S Cd S Cd S Cd S Cd S Cd S Cd S Cd S Cd S Cd S Cd S Cd S Cd S F F Rh Rh F F F F F F Rh Rh F F F F F F Rh Rh F F F F F F Rh Rh F F F F F F Rh Rh F F F F F F Rh Rh F F F F F F Rh Rh F F F F F F Rh Rh F F F F F F Rh Rh F F F F F F Rh Rh F F F F F F Rh Rh F F F F F F Rh Rh F F F F F F Rh Rh F F F F F F Rh Rh F F F F F F Rh Rh F F F F F F Rh Rh F F F F F F Rh Rh F F F F F F Rh Rh F F F F", "substrate_atoms": 66, "positions_from_the_learned_potential_A": [[-4.14, 6.3, 7.28], [-2.06, 7.45, 6.63], [-2.07, 8.83, 8.73], [-4.14, 10.28, 8.9], [-4.14, 5.91, 10.96], [-2.07, 7.37, 10.87], [-2.07, 8.79, 12.97], [-4.15, 10.26, 12.97], [-4.15, 5.86, 15.04], [-2.07, 7.33, 15.04], [-2.07, 8.79, 17.12], [-4.15, 10.26, 17.12], [-4.15, 5.86, 19.19], [-2.07, 7.33, 19.19], [-2.07, 8.79, 21.26], [-4.15, 10.26, 21.26], [-4.13, 6.08, 23.22], [-2.04, 7.43, 23.43], [-2.32, 9.4, 25.45], [-4.68, 10.07, 24.95], [-3.63, 5.07, 27.16], [-2.95, 7.53, 27.11], [0.01, 0.44, 7.28], [-6.21, 7.45, 6.63], [2.08, 2.96, 8.73], [0.01, 4.42, 8.9], [0.0, 0.05, 10.96], [-6.21, 7.37, 10.87], [2.07, 2.93, 12.97], [0.0, 4.4, 12.97], [0.0, 0.0, 15.04], [-6.22, 7.33, 15.04], [2.07, 2.93, 17.12], [0.0, 4.4, 17.12], [0.0, 0.0, 19.19], [-6.22, 7.33, 19.19], [2.07, 2.93, 21.26], [0.0, 4.4, 21.26], [0.02, 0.08, 23.2], [-6.28, 7.38, 23.44], [-6.22, 8.27, 26.0], [0.15, 4.53, 25.66], [3.35, 5.88, 26.73], [-6.54, 5.91, 27.07], [0.01, 6.3, 7.28], [-2.06, 1.59, 6.63], [-2.07, 2.96, 8.73], [-4.14, 4.42, 8.9], [0.0, 5.91, 10.96], [-2.07, 1.51, 10.87], [-2.07, 2.93, 12.97], [-4.15, 4.4, 12.97], [0.0, 5.86, 15.04], [-2.07, 1.47, 15.04], [-2.07, 2.93, 17.12], [-4.15, 4.4, 17.12], [0.0, 5.86, 19.19], [-2.07, 1.47, 19.19], [-2.07, 2.93, 21.26], [-4.15, 4.4, 21.26], [-0.04, 5.84, 23.42], [2.06, 7.29, 23.25], [-1.78, 3.16, 25.01], [-4.09, 4.2, 24.91], [-0.61, 6.68, 27.12], [-2.52, 1.91, 27.16], [-5.34, 8.31, 50.96], [-1.04, 0.85, 50.97], [-2.53, 9.91, 49.87], [-4.6, 6.98, 49.87], [-6.33, 6.0, 49.99], [1.27, 5.02, 49.97], [0.48, 2.47, 49.01], [-4.33, 10.28, 49.01], [2.51, 6.77, 48.15], [-5.11, 7.76, 48.15], [1.42, 2.29, 47.3], [3.47, 5.23, 47.3], [1.76, 4.24, 47.3], [-7.24, 6.21, 47.3], [-3.86, 9.57, 46.45], [-0.34, 2.69, 46.45], [-5.94, 7.98, 45.54], [2.99, 6.06, 45.54], [-2.92, 9.37, 44.72], [-4.99, 6.44, 44.72], [-6.7, 5.45, 44.72], [0.86, 4.5, 44.71], [0.1, 1.96, 43.89], [-4.68, 9.75, 43.89], [2.16, 6.24, 42.98], [-5.5, 7.25, 42.98], [1.03, 1.77, 42.15], [3.11, 4.7, 42.15], [1.4, 3.71, 42.15], [-7.62, 5.69, 42.15], [-4.24, 9.02, 41.33], [-0.73, 2.15, 41.33], [-6.32, 7.43, 40.41], [2.6, 5.51, 40.42], [-3.3, 8.82, 39.59], [-5.38, 5.89, 39.59], [-2.94, 10.77, 39.59], [0.47, 3.95, 39.58], [-0.28, 1.42, 38.76], [-5.07, 9.2, 38.76], [1.78, 5.7, 37.85], [-5.88, 6.71, 37.85], [0.65, 1.22, 37.02], [2.72, 4.16, 37.02], [1.02, 3.17, 37.03], [-3.86, 11.01, 37.02], [-4.62, 8.48, 36.2], [-1.11, 1.61, 36.2], [-6.7, 6.89, 35.29], [2.22, 4.97, 35.29], [-3.69, 8.28, 34.46], [-5.76, 5.35, 34.46], [-3.32, 10.22, 34.46], [0.09, 3.41, 34.46], [-0.67, 0.88, 33.64], [-5.45, 8.66, 33.63], [1.35, 5.12, 32.72], [-6.23, 6.14, 32.71], [0.27, 0.69, 31.92], [2.35, 3.6, 31.91], [0.63, 2.62, 31.93], [-4.24, 10.47, 31.85], [-4.94, 8.05, 30.97], [-1.53, 1.12, 31.26], [-7.07, 6.49, 30.16], [1.78, 4.26, 30.17], [-3.93, 7.98, 29.16], [-6.07, 5.06, 29.2], [-3.59, 9.9, 29.13], [-0.32, 2.63, 29.19], [3.01, 5.93, 28.86], [-5.5, 8.63, 28.12], [-1.2, 5.38, 50.96], [-5.18, 3.78, 50.97], [1.61, 6.98, 49.87], [-0.45, 4.05, 49.87], [-2.19, 3.07, 49.99], [-2.88, 7.95, 49.97], [-3.66, 5.4, 49.01], [-0.19, 7.35, 49.01], [-1.63, 9.7, 48.15], [-0.96, 4.83, 48.15], [-2.73, 5.22, 47.3], [-0.68, 8.16, 47.3], [-2.38, 7.17, 47.3], [-3.1, 3.28, 47.3], [0.29, 6.64, 46.45], [-4.48, 5.62, 46.45], [-1.79, 5.05, 45.54], [-1.16, 8.99, 45.54], [1.22, 6.44, 44.72], [-0.85, 3.5, 44.72], [-2.55, 2.52, 44.72], [-3.29, 7.43, 44.71], [-4.05, 4.89, 43.89], [-0.54, 6.82, 43.89], [-1.98, 9.17, 42.98], [-1.35, 4.32, 42.98], [-3.11, 4.7, 42.15], [-1.04, 7.63, 42.15], [-2.75, 6.64, 42.15], [-3.48, 2.76, 42.15], [-0.09, 6.09, 41.33], [-4.87, 5.08, 41.33], [-2.18, 4.5, 40.41], [-1.54, 8.44, 40.42], [0.84, 5.89, 39.59], [-1.23, 2.96, 39.59], [1.21, 7.83, 39.59], [-3.67, 6.88, 39.58], [-4.43, 4.35, 38.76], [-0.92, 6.27, 38.76], [-2.37, 8.63, 37.85], [-1.73, 3.78, 37.85], [-3.5, 4.16, 37.02], [-1.42, 7.09, 37.02], [-3.13, 6.1, 37.03], [0.28, 8.08, 37.02], [-0.48, 5.54, 36.2], [-5.26, 4.54, 36.2], [-2.56, 3.96, 35.29], [-1.93, 7.9, 35.29], [0.46, 5.35, 34.46], [-1.61, 2.42, 34.46], [0.82, 7.29, 34.46], [-4.05, 6.34, 34.46], [-4.81, 3.81, 33.64], [-1.31, 5.73, 33.63], [-2.76, 8.09, 32.73], [-2.14, 3.24, 32.74], [-3.91, 3.61, 31.87], [-1.83, 6.55, 31.88], [-3.54, 5.56, 31.85], [-0.12, 7.53, 31.9], [-0.97, 4.97, 31.07], [-5.61, 4.04, 30.97], [-3.01, 3.34, 30.09], [-2.26, 7.38, 30.11], [0.01, 4.56, 29.36], [-2.05, 1.68, 29.39], [0.35, 6.55, 29.45], [-4.33, 6.03, 29.25], [-5.03, 3.7, 28.22], [-1.68, 4.95, 28.34]], "relaxed_positions_A": [[-4.14, 6.3, 7.28], [-2.06, 7.45, 6.63], [-2.07, 8.83, 8.73], [-4.14, 10.28, 8.9], [-4.14, 5.91, 10.96], [-2.07, 7.37, 10.87], [-2.07, 8.79, 12.97], [-4.15, 10.26, 12.97], [-4.15, 5.86, 15.04], [-2.07, 7.33, 15.04], [-2.07, 8.79, 17.12], [-4.15, 10.26, 17.12], [-4.15, 5.86, 19.19], [-2.07, 7.33, 19.19], [-2.07, 8.79, 21.26], [-4.15, 10.26, 21.26], [-4.11, 6.06, 23.19], [-2.06, 7.48, 23.45], [-2.35, 9.45, 25.47], [-4.77, 10.03, 24.94], [-3.54, 4.86, 27.28], [-3.1, 7.47, 27.09], [0.01, 0.44, 7.28], [-6.21, 7.45, 6.63], [2.08, 2.96, 8.73], [0.01, 4.42, 8.9], [0.0, 0.05, 10.96], [-6.21, 7.37, 10.87], [2.07, 2.93, 12.97], [0.0, 4.4, 12.97], [0.0, 0.0, 15.04], [-6.22, 7.33, 15.04], [2.07, 2.93, 17.12], [0.0, 4.4, 17.12], [0.0, 0.0, 19.19], [-6.22, 7.33, 19.19], [2.07, 2.93, 21.26], [0.0, 4.4, 21.26], [0.03, 0.05, 23.2], [-6.27, 7.35, 23.45], [-5.73, 7.89, 26.01], [0.09, 4.75, 25.68], [3.2, 5.87, 26.67], [-6.67, 5.8, 27.11], [0.01, 6.3, 7.28], [-2.06, 1.59, 6.63], [-2.07, 2.96, 8.73], [-4.14, 4.42, 8.9], [0.0, 5.91, 10.96], [-2.07, 1.51, 10.87], [-2.07, 2.93, 12.97], [-4.15, 4.4, 12.97], [0.0, 5.86, 15.04], [-2.07, 1.47, 15.04], [-2.07, 2.93, 17.12], [-4.15, 4.4, 17.12], [0.0, 5.86, 19.19], [-2.07, 1.47, 19.19], [-2.07, 2.93, 21.26], [-4.15, 4.4, 21.26], [-0.03, 5.92, 23.38], [2.11, 7.33, 23.3], [-1.73, 3.27, 24.98], [-4.1, 4.24, 24.95], [-0.67, 6.82, 27.05], [-2.53, 2.04, 27.19], [-5.34, 8.3, 50.94], [-1.03, 0.84, 50.95], [-2.53, 9.9, 49.85], [-4.6, 6.97, 49.85], [-6.33, 5.98, 49.97], [1.27, 5.01, 49.95], [0.49, 2.45, 48.99], [-4.33, 10.27, 48.99], [2.51, 6.76, 48.13], [-5.1, 7.75, 48.13], [1.42, 2.27, 47.28], [3.47, 5.22, 47.28], [1.76, 4.22, 47.28], [-7.24, 6.2, 47.28], [-3.85, 9.56, 46.43], [-0.33, 2.68, 46.43], [-5.93, 7.96, 45.52], [2.99, 6.04, 45.52], [-2.92, 9.35, 44.7], [-4.99, 6.42, 44.7], [-6.7, 5.43, 44.7], [0.86, 4.48, 44.69], [0.1, 1.95, 43.87], [-4.68, 9.73, 43.87], [2.16, 6.23, 42.96], [-5.49, 7.24, 42.96], [1.04, 1.75, 42.13], [3.11, 4.69, 42.13], [1.4, 3.7, 42.13], [-7.62, 5.68, 42.13], [-4.23, 9.01, 41.31], [-0.73, 2.14, 41.31], [-6.32, 7.42, 40.39], [2.6, 5.5, 40.4], [-3.3, 8.81, 39.57], [-5.37, 5.88, 39.57], [-2.93, 10.75, 39.57], [0.48, 3.94, 39.56], [-0.28, 1.41, 38.74], [-5.06, 9.19, 38.74], [1.78, 5.68, 37.83], [-5.88, 6.69, 37.83], [0.65, 1.21, 37.0], [2.73, 4.14, 37.0], [1.02, 3.15, 37.01], [-3.86, 10.99, 37.0], [-4.62, 8.46, 36.18], [-1.11, 1.59, 36.18], [-6.7, 6.88, 35.27], [2.22, 4.96, 35.27], [-3.69, 8.27, 34.44], [-5.76, 5.34, 34.44], [-3.32, 10.21, 34.44], [0.09, 3.4, 34.44], [-0.67, 0.86, 33.62], [-5.45, 8.65, 33.61], [1.36, 5.11, 32.7], [-6.23, 6.14, 32.69], [0.27, 0.68, 31.9], [2.36, 3.59, 31.89], [0.63, 2.62, 31.91], [-4.23, 10.46, 31.86], [-4.94, 8.02, 30.99], [-1.53, 1.11, 31.25], [-7.08, 6.46, 30.15], [1.8, 4.3, 30.17], [-3.97, 7.91, 29.17], [-6.12, 4.99, 29.2], [-3.66, 9.85, 29.2], [-0.32, 2.68, 29.29], [2.99, 5.97, 28.82], [-5.58, 8.51, 28.2], [-1.19, 5.37, 50.94], [-5.18, 3.77, 50.95], [1.62, 6.97, 49.85], [-0.45, 4.03, 49.85], [-2.18, 3.05, 49.97], [-2.87, 7.94, 49.95], [-3.66, 5.38, 48.99], [-0.18, 7.34, 48.99], [-1.63, 9.69, 48.13], [-0.96, 4.81, 48.13], [-2.73, 5.2, 47.28], [-0.67, 8.15, 47.28], [-2.38, 7.15, 47.28], [-3.1, 3.26, 47.28], [0.29, 6.63, 46.43], [-4.48, 5.61, 46.43], [-1.79, 5.03, 45.52], [-1.16, 8.97, 45.52], [1.23, 6.42, 44.7], [-0.84, 3.49, 44.7], [-2.55, 2.5, 44.7], [-3.28, 7.41, 44.69], [-4.04, 4.88, 43.87], [-0.53, 6.8, 43.87], [-1.98, 9.16, 42.96], [-1.35, 4.31, 42.96], [-3.11, 4.69, 42.13], [-1.04, 7.62, 42.13], [-2.74, 6.63, 42.13], [-3.48, 2.74, 42.13], [-0.09, 6.07, 41.31], [-4.87, 5.07, 41.31], [-2.17, 4.49, 40.39], [-1.54, 8.43, 40.4], [0.84, 5.88, 39.57], [-1.23, 2.95, 39.57], [1.21, 7.82, 39.57], [-3.67, 6.87, 39.56], [-4.43, 4.34, 38.74], [-0.92, 6.26, 38.74], [-2.37, 8.61, 37.83], [-1.73, 3.76, 37.83], [-3.49, 4.14, 37.0], [-1.42, 7.07, 37.0], [-3.13, 6.08, 37.01], [0.29, 8.06, 37.0], [-0.47, 5.53, 36.18], [-5.26, 4.52, 36.18], [-2.56, 3.95, 35.27], [-1.92, 7.89, 35.27], [0.46, 5.34, 34.44], [-1.61, 2.41, 34.44], [0.83, 7.28, 34.44], [-4.05, 6.33, 34.44], [-4.81, 3.79, 33.62], [-1.3, 5.72, 33.61], [-2.74, 8.06, 32.7], [-2.14, 3.24, 32.72], [-3.9, 3.61, 31.86], [-1.81, 6.53, 31.86], [-3.53, 5.56, 31.84], [-0.11, 7.53, 31.88], [-0.92, 4.93, 31.08], [-5.62, 4.03, 30.98], [-3.0, 3.38, 30.08], [-2.26, 7.36, 30.1], [0.02, 4.61, 29.4], [-2.05, 1.72, 29.39], [0.35, 6.59, 29.42], [-4.36, 5.94, 29.24], [-5.1, 3.58, 28.25], [-1.64, 5.07, 28.44]], "largest_force_eV_per_A": 0.03}, "notes_on_the_results": {"warnings": ["The joined cell has rearranged, moving an atom of S in CdS by 1.6 Å, and another search could end elsewhere."]}, "run_times": ["structure search with the learned potential PET-MAD and D3 (210 atoms): 869 s on 16 vCPUs (AMD EPYC).", "r²SCAN+rVV10 potentials and edges of a bulk crystal in our DFT code, 2 runs (2 to 8 atoms): 4 to 13 s each on 16 vCPUs (AMD EPYC, Intel Xeon).", "HSE06 band edges of a bulk crystal in our DFT code, 2 runs (2 to 8 atoms): 6 to 7 s each on 16 vCPUs (AMD EPYC, Intel Xeon).", "r²SCAN+rVV10 relaxation of a slab in our DFT code, 7 runs (66 to 210 atoms): 29 to 1,411 s each on 16 vCPUs (AMD EPYC, Intel Xeon).", "r²SCAN+rVV10 single point of a slab in our DFT code, 7 runs (66 to 210 atoms): 47 to 354 s each on 16 vCPUs (AMD EPYC, Intel Xeon)."]}